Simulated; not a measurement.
{"reaction": "Pt(MeCp)(CH3)3 + GeH4 → PtH(MeCp)(CH3)2 + GeH3CH3", "what": "Exchange of ligands in the gas: CH3 on Pt changes places with H on the Ge of GeH4.", "abbreviations": {"MeCp": "methylcyclopentadienyl, C6H7"}, "about": "One reaction of two uncharged molecules in the gas. The first is a precursor for atomic layer or chemical vapour deposition, a fragment of one or the product of its earlier exchanges, and the other a co-reactant, etchant, by-product or radical that it may meet. Such reactions run where doses overlap, and are only analogues of those on a surface. The reaction was listed by rule, so the same pair may react faster in another way, and its molecules may never have been made. Each is taken as a monomer, though some, such as BH3 and many of Al's, dimerise. Formulas show which atoms are joined, and no multiple bonds.", "method": {"program": "PySCF 2.15.1, in Gaussian basis sets with density fitting. Elements beyond Kr have scalar-relativistic core potentials, and lighter ones no relativity.", "search": "The learned potential OrbMol-v2 searched each molecule's shapes, conformers and spins. It sought the path from random guesses with the bonds half made, and by drawing the free molecules together, and followed each saddle down on both sides. Isomers of one complex are taken to interconvert freely.", "structures": "The lowest few forms of each molecule and the lowest path's saddles were relaxed in ωB97X-D3(BJ), in def2-TZVP with def2-SVP on C and H. So were that path's intermediates, and the reactants' complex and the deepest one where the potential binds them by over 34 kJ/mol, in one whole spin. That functional also gave the harmonic vibrations (by finite differences), the dipoles, the Mayer bond orders and the Hirshfeld charges, whose free atoms are spherical, spin-restricted Hartree–Fock ones.", "energies": "Single points on those structures in def2-TZVPD, with no counterpoise correction. ωB97M-V is the main method, and each molecule has the spin that is lowest in it. Open shells are unrestricted, and so is a singlet saddle, pair's complex or molecule with a partly filled d shell, where ωB97X-D3(BJ) finds that lower. Those states were tested for stability only in that functional, from which the others start. The d⁰ molecules of Cr, Ru and Os were tested too, unless a doubt says otherwise, but are taken as open shells only where all four functionals prefer that by 8 kJ/mol or more, since exact exchange favours it. Other singlet molecules are restricted and untested. r²SCAN has no exact exchange, and usually puts barriers too low. Spin–orbit coupling is left out, but for the levels of free O, OH and halogen atoms, which are from separate first-order PBE0 runs in our DFT code.", "thermal_terms": "Ideal gases at 1 bar, of rigid rotors with unscaled harmonic vibrations, each in one conformer. The entropy of modes under about 100 cm⁻¹ is damped by Grimme's formula. All the methods share these terms."}, "known_errors": ["Against measurements on small molecules, ωB97M-V missed three of our five marks. Its reaction enthalpies are off by 7 kJ/mol on average (8%) in 27 cases with no transition metal, which passed, and by 20 (24%) in 14 with one, which missed. Its 16 rates of abstraction are off threefold on average, which passed. Its 12 other rates are off twentyfold, and their changes between like cases by 106%, which missed. The worst are its only two of transition metals: Ti(NMe2)4 with NH3 is ten million times too slow, for no known reason, and Fe(CO)4 with H2, which changes spin, 20,000 times too fast. Its 20 activation energies are off by 7 kJ/mol (42%), which missed. In that order CCSD(T), which lacks that Ti case, is off by 6%, 16%, elevenfold, eightfold and 21%. Four more cases have no calculated rate. Nearly all the rates are of silanes and germanes, and none is of Mo, W, Ru, Rh or Ir, nor of an exchange between centres, a silylation, an addition to an oxo or a transfer of O.", "In 47 random cases with a rate, most of them small, a separate search from other random starts gave one over ten times higher in 1 (2%), by 300,000 times, and over ten times lower in 2.", "DFT refines only the potential's lowest saddle for a stage, unless that fails. "], "molecules": {"Pt(MeCp)(CH3)3": {"spin": "singlet", "reacting_bonds": ["Pt–C 2.05 Å, order 0.95"], "charges_e": ["Pt +0.49"], "dipole_D": 1.75, "symmetry_number": 1}, "GeH4": {"spin": "singlet", "reacting_bonds": ["Ge–H 1.53 Å, order 0.96"], "charges_e": ["Ge +0.24"], "dipole_D": 0.0, "symmetry_number": 12}, "PtH(MeCp)(CH3)2": {"spin": "singlet", "reacting_bonds": ["Pt–H 1.54 Å, order 0.87"], "charges_e": ["Pt +0.41"], "dipole_D": 1.85, "symmetry_number": 1}, "GeH3CH3": {"spin": "singlet", "reacting_bonds": ["Ge–C 1.95 Å, order 1.06"], "charges_e": ["Ge +0.28"], "dipole_D": 0.73, "symmetry_number": 3}}, "reaction_enthalpy_at_298_K_kJ_mol": {"ωB97M-V": -42.2, "PW6B95-D3(BJ)": -39.6, "PBE0-D3(BJ)": -42.5, "r²SCAN-D4": -39.4, "range": "3.1 kJ/mol, 8% of their mean size", "signs": "agree"}, "of_which_zero_point_kJ_mol": 4.3, "reaction_entropy_at_298_K_J_mol_K": 21.2, "ωB97M-V_reaction_free_energy_at_1_bar_kJ_mol": {"100 °C": -50.5, "200 °C": -53.1, "300 °C": -55.9, "400 °C": -58.6}, "paths": [{"whole_spin": "singlet", "tries": 208, "path": "The lowest found, which DFT didn't confirm whole, so it has no rate. A lower one may exist.", "stages": [{"no_saddle_in_DFT": "The potential has one between the reactants' complex and the products' complex. DFT converged no saddle from it.", "electronic_energy_of_the_potentials_saddle_over_the_free_reactants_kJ_mol": {"ωB97M-V": 148.0, "PW6B95-D3(BJ)": 139.7, "PBE0-D3(BJ)": 127.6, "r²SCAN-D4": 119.2, "range": "28.8 kJ/mol, 22% of their mean size", "signs": "agree"}}]}], "doubts": ["Some of these results are doubtful; see the notes after them."], "notes_on_the_results": {"doubts": ["On the potential the singlet saddle's descent towards the reactants stops in a strained form, about 158 kJ/mol over them. The way between the two wasn't sought, so the barrier may be higher.", "On the potential the singlet saddle's descent towards the products stops in a strained form, about 187 kJ/mol over them. The way between the two wasn't sought, so the barrier may be higher."]}, "run_times": ["search over shapes, conformers and spins, with the learned potential OrbMol-v2 (26 atoms): 144 s on 16 vCPUs (AMD EPYC).", "ωB97X-D3(BJ) relaxations and vibrations, and single points in four functionals, in PySCF, 2 runs (23 to 26 atoms): 1,893 to 2,424 s each on 8 vCPUs (Intel Xeon).", "search over shapes, conformers and spins, with the learned potential OrbMol-v2, 3 runs (5 to 23 atoms): 10 to 124 s each on 4 vCPUs (AMD EPYC, Intel Xeon).", "ωB97X-D3(BJ) relaxations and vibrations, and single points in four functionals, in PySCF, 2 runs (5 to 8 atoms): 24 to 82 s each on 4 vCPUs (AMD EPYC, Intel Xeon).", "search for a reaction's path, with the learned potential OrbMol-v2, 2 runs (31 atoms): 2,316 to 2,900 s each on 16 vCPUs (AMD EPYC).", "ωB97X-D3(BJ) saddle search and vibrations, and single points in four functionals, in PySCF (31 atoms): 35,848 s on 16 vCPUs (AMD EPYC)."]}